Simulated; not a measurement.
{"formula": "Al2AsSe4", "space_group": "P4/nnc", "property": "Bader charges", "method": {"name": "r²SCAN+rVV10, with Bader's analysis of the density", "program": "our DFT code", "known_error": "In our tests on over 100 crystals, our DFT code's and VASP's mean charges of an element differed by 0.01 e in the median, and by about 0.3 e at most, in perchlorates, where our DFT code's match a calculation with all the electrons."}, "notes": ["A Bader charge is not an oxidation state: in a salt it's usually smaller, and in an alloy it also counts how the atoms share the space.", "Our own script averages the atoms' charges, and gives any maximum of the density on a bond between two like atoms of a non-metal or metalloid to those atoms.", "The remaining notes are on the crystal's structure and ground state.", "The gap in r²SCAN+rVV10 is typically 20 to 30% too narrow, by our tests."], "structure": {"origin_choice": 2, "cell": {"a": 7.473, "c": 12.49}, "sites": [["Al", "4c", 0.25, 0.75, 0.75], ["Al", "4d", 0.25, 0.75, 0], ["As", "4e", 0.25, 0.25, 0.1425], ["Se", "16k", 0.0749, 0.5792, 0.6262]], "relaxed_in": "r²SCAN+rVV10", "starting_structure": "a guess, made by putting other elements into another crystal's structure, and relaxing or resizing it with learned potentials"}, "values": {"mean_charges_e": {"Al": 2.22, "As": 0.5, "Se": -1.24}, "mean_basin_volumes_Å3": {"Al": 6.1, "As": 22.4, "Se": 34.4}}, "ground_state": {"method": "r²SCAN+rVV10", "program": "our DFT code", "energy_above_hull_meV_per_atom": 40, "magnetic_order": "none"}, "run_times": {"this_property": ["Our DFT code, r²SCAN+rVV10 single point with Bader charges (28 atoms, 75 k-points): 26 s on 16 vCPUs (AMD EPYC)."]}}